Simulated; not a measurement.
{"series": "Local modes of N_O–v_O in bixbyite Sc₂O₃, by charge", "what_changes": "the charge", "about": "These values are gathered from the members' own records, and the series may have further members that aren't given here. A pair of members is compared in the methods that have both. The methods disagree on it if two put it in opposite orders, each by more than any stated margin, and it's otherwise too close to tell if one is within that margin. Signs are counted likewise. A percentage is null where the mean size is within the margin. Agreement between methods doesn't show that they're right.", "quantities": [{"quantity": "the harmonic wavenumber of the highest local vibrational mode of the defect's light atoms and their neighbours, in cm⁻¹", "methods_and_checks": ["Plane-wave PAW DFT in VASP, by finite displacements, in cells of 64 to 224 sites. Each method relaxes the defect itself, on one fixed lattice. A mode counts as local only outside the host's phonon bands, so a defect with none may still vibrate faster than one whose mode lies in a gap between them. Another method's value is for the mode that is highest in r²SCAN, though it may not be that method's own highest. It's r²SCAN's value times their ratio, which may be from a smaller cell or fewer k-points. A small v is a vacancy. For modes of heavier atoms, r²SCAN passed a check against 45 measured lines in semiconductors, with none in an oxide. It found no mode for one. Its harmonic values of the rest were 2.0% off on average and 9% at worst, and its changes between defects in one host were 8% off, with the right sign in 269 of the 270 that were over 3%. HSE06 was about 2% off, and PBEsol and RPBE 3 to 4% too low."], "members": [{"member": "-1", "note": "In r²SCAN it lies 2% above the host's phonon bands, but so near them that the longest longitudinal optical waves, which the cell lacks, may reach it. The light atom with the largest share is N (55%), which is nearest to Sc at 2.05 Å and Sc at 2.06 Å.", "r²SCAN": 720.0, "HSE06": 725.0, "PBEsol": 694.0, "RPBE": 712.0}, {"member": "+1", "note": "In r²SCAN it lies 8% above the host's phonon bands. The light atom with the largest share is N (66%), which is nearest to Sc at 1.99 Å and Sc at 2.11 Å.", "r²SCAN": 757.0, "HSE06": 762.0, "PBEsol": 732.0, "RPBE": 752.0}], "agreement": {"margin": 10.0, "all methods": {"on_each_member's_sign": {"agree": 2, "disagree": 0}, "on_each_pair's_order": {"agree": 1, "disagree": 0}}, "HSE06 against r²SCAN": {"on_each_member's_sign": {"agree": 2, "disagree": 0}, "on_each_pair's_order": {"agree": 1, "disagree": 0}, "mean_difference": 5.0, "mean_absolute_difference_as_percent_of_the_mean_size": 0.7, "mean_absolute_difference_in_changes_between_members_as_percent_of_their_mean_size": 0.0}, "PBEsol against r²SCAN": {"on_each_member's_sign": {"agree": 2, "disagree": 0}, "on_each_pair's_order": {"agree": 1, "disagree": 0}, "mean_difference": -25.5, "mean_absolute_difference_as_percent_of_the_mean_size": 3.5, "mean_absolute_difference_in_changes_between_members_as_percent_of_their_mean_size": 2.7}, "RPBE against r²SCAN": {"on_each_member's_sign": {"agree": 2, "disagree": 0}, "on_each_pair's_order": {"agree": 1, "disagree": 0}, "mean_difference": -6.5, "mean_absolute_difference_as_percent_of_the_mean_size": 0.9, "mean_absolute_difference_in_changes_between_members_as_percent_of_their_mean_size": 8.1}}}]}